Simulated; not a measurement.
{"formula": "RbCmSe2", "space_group": "R-3m", "property": "orbital make-up of the electronic states", "method": {"name": "r²SCAN+rVV10, with Löwdin's projections of the states", "program": "our DFT code", "known_error": "In our tests on 61 crystals, our DFT code and VASP agreed within 0.05 eV on a centre and 1 point on a share nine times in ten, but another choice of orbitals often changes a share by 10 to 60% of itself, and typically moves a centre by 0.1 eV, or by 0.3 for an early metal's d and 0.7 for a metal's p."}, "notes": ["Our DFT code projects the states on free atoms' orbitals, made orthogonal by Löwdin's method, and our own script averages over energy, so counts and shares are approximate.", "A shell's centre is the mean energy of the middle 80% of its filled states, over all its element's atoms, and its marks are the means around their 10% and 90% points. Its count includes its share of the bonds, so a formally empty shell has one too.", "Energies are from the valence-band top, and states are counted down to −12 eV, or −17 for Rb 4p, Cm 6d and Se 4p. A shell may have gaps between its marks, so its centre is a mean and needn't be a level. Weight in a distant band can pull a mark far out, and the centre too.", "In reality the 5f states of Cm are much changed by spin–orbit coupling and by correlation, which are left out, so their figures are only a rough guide.", "The shares of the highest filled and the lowest empty state are means over any states that are degenerate with them. Those within 0.3 eV can differ, since a flatter band nearby can outweigh that state.", "The rest of the states lies in shells that aren't named, such as most elements' outer s, or in no orbital, as between the atoms. Most metals' empty p shells aren't projected on, so their neighbours' counts and shares take in part of that weight.", "The d shell of Cm is wide enough to take in part of the neighbours' states, so its weight in the filled states can be too high.", "These states are calculated without spin–orbit coupling, which would split Rb 4p and Se 4p.", "The remaining notes are on the crystal's structure and ground state.", "Nearly all the compounds of Cm from which the hull is built are copies of like elements' compounds, so a missing competing phase is likelier than usual.", "The gap in r²SCAN+rVV10 is typically 20 to 30% too narrow, by our tests.", "With spin–orbit coupling a gap in r²SCAN+rVV10 is usually too narrow, so it needn't be nearer the real one than the gap without.", "r²SCAN+rVV10 can choose the wrong magnetic order, or give one to a crystal that really has none."], "structure": {"cell": {"a": 4.285, "c": 23.696}, "sites": [["Rb", "3a", 0, 0, 0], ["Cm", "3b", 0, 0, 0.5], ["Se", "6c", 0, 0, 0.2337]], "relaxed_in": "r²SCAN+rVV10", "starting_structure": "a guess, made by putting other elements into another crystal's structure, with its cell estimated from like compounds, by learned potentials and a fit to DFT's volumes"}, "values": {"filled_shells": {"Rb 4p": {"electrons_per_atom": 6.0, "centre_eV": -10.49, "lower_mark_eV": -10.9, "upper_mark_eV": -10.3}, "Cm 6d": {"electrons_per_atom": 1.8, "centre_eV": null, "lower_mark_eV": null, "upper_mark_eV": -1.1}, "Cm 5f": {"electrons_per_atom": 7.1, "centre_eV": -2.46, "lower_mark_eV": -2.7, "upper_mark_eV": -1.8}, "Se 4p": {"electrons_per_atom": 4.8, "centre_eV": -1.53, "lower_mark_eV": -2.8, "upper_mark_eV": -0.5}}, "shares_within_0.3_eV_of_the_valence_band_top_percent": {"Se 4p": 82, "Cm 5f": 13, "Cm 6d": 2, "the rest": 3}, "shares_within_0.3_eV_of_the_conduction_band_bottom_percent": {"Cm 6d": 52, "Cm 5f": 28, "Se 4p": 5, "the rest": 15}, "shares_of_the_highest_filled_state_percent": {"Se 4p": 84, "Cm 5f": 14, "the rest": 1}, "shares_of_the_lowest_empty_state_percent": {"Cm 6d": 74, "Se 4p": 6, "the rest": 20}}, "ground_state": {"method": "r²SCAN+rVV10", "program": "our DFT code", "energy_above_hull_meV_per_atom": 0, "magnetic_order": "antiferromagnetic"}, "notes_on_the_results": {"notes": ["Part of Cm 6d lies far down, among the s bands, which pull its lower mark down to −11.7 eV, and can pull its centre too, which comes out at −3.02 eV, so neither is given as a value.", "The highest energy at which Rb 4p holds most of the states is −10.11 eV, and the next band begins 6.75 eV above that."]}, "run_times": {"this_property": ["Our DFT code, r²SCAN+rVV10 single point with density of states (8 atoms, 144 k-points, 1,568-point k-mesh for the density of states, spin-polarised): 49 s on 16 vCPUs (AMD EPYC)."]}}